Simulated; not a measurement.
{"series": "Paramagnetic pairs with a vacancy of N in wurtzite AlN, at the charge +3", "what_changes": "its partner (a small v is a vacancy)", "about": "These values are gathered from the members' own records, and the series may have further members that aren't given here. A pair of members is compared in the methods that have both. The methods disagree on it if two put it in opposite orders, each by more than any stated margin, and it's otherwise too close to tell if one is within that margin. Signs are counted likewise. A percentage is null where the mean size is within the margin. Agreement between methods doesn't show that they're right.", "quantities": [{"quantity": "the principal hyperfine coupling of ²⁷Al, for the shell and along the axis where it's largest in HSE06, in MHz", "methods_and_checks": ["These are calculated by DFT in VASP, in HSE06, a dielectric-dependent PBE0, r²SCAN and PBEsol, all at HSE06's static structure, with no spin–orbit coupling. Even in the hybrids, a small isotropic part can be off by tens of per cent or more for that reason, as each record's tests on radicals show. Each cell has one k-point. For the same spin density a coupling goes as 1/S. Against measured couplings, HSE06's median error in size was 7% for nuclei other than transition-metal guests' own, which passed our check, and 39% for those, which missed it: d³ and d⁵ ions were too small, and the d⁷ and d⁸ ions of Co, Ni and Cu too large."], "members": [{"member": "C_N, S = 1/2", "HSE06": -45.0, "DD-PBE0": -44.7, "r²SCAN": -46.4, "PBEsol": -36.2}, {"member": "v_Al, S = 3/2", "note": "another state is close", "HSE06": -10.9, "DD-PBE0": -10.9, "r²SCAN": -11.1, "PBEsol": -9.07}], "agreement": {"margin": 1.0, "all methods": {"on_each_member's_sign": {"agree": 2, "disagree": 0}, "on_each_pair's_order": {"agree": 1, "disagree": 0}}, "DD-PBE0 against HSE06": {"on_each_member's_sign": {"agree": 2, "disagree": 0}, "on_each_pair's_order": {"agree": 1, "disagree": 0}, "mean_difference": 0.15, "mean_absolute_difference_as_percent_of_the_mean_size": 0.5, "mean_absolute_difference_in_changes_between_members_as_percent_of_their_mean_size": 0.9}, "r²SCAN against HSE06": {"on_each_member's_sign": {"agree": 2, "disagree": 0}, "on_each_pair's_order": {"agree": 1, "disagree": 0}, "mean_difference": -0.8, "mean_absolute_difference_as_percent_of_the_mean_size": 2.9, "mean_absolute_difference_in_changes_between_members_as_percent_of_their_mean_size": 3.5}, "PBEsol against HSE06": {"on_each_member's_sign": {"agree": 2, "disagree": 0}, "on_each_pair's_order": {"agree": 1, "disagree": 0}, "mean_difference": 5.31, "mean_absolute_difference_as_percent_of_the_mean_size": 19.0, "mean_absolute_difference_in_changes_between_members_as_percent_of_their_mean_size": 20.4}}}, {"quantity": "the principal hyperfine coupling of ¹⁴N, for the shell and along the axis where it's largest in HSE06, in MHz", "methods_and_checks": ["These are calculated by DFT in VASP, in HSE06, a dielectric-dependent PBE0, r²SCAN and PBEsol, all at HSE06's static structure, with no spin–orbit coupling. Even in the hybrids, a small isotropic part can be off by tens of per cent or more for that reason, as each record's tests on radicals show. Each cell has one k-point. For the same spin density a coupling goes as 1/S. Against measured couplings, HSE06's median error in size was 7% for nuclei other than transition-metal guests' own, which passed our check, and 39% for those, which missed it: d³ and d⁵ ions were too small, and the d⁷ and d⁸ ions of Co, Ni and Cu too large."], "members": [{"member": "C_N, S = 1/2", "HSE06": 13.3, "DD-PBE0": 13.2, "r²SCAN": 15.1, "PBEsol": 12.0}, {"member": "v_Al, S = 3/2", "note": "another state is close", "HSE06": 33.8, "DD-PBE0": 33.6, "r²SCAN": 41.3, "PBEsol": 28.6}], "agreement": {"margin": 1.0, "all methods": {"on_each_member's_sign": {"agree": 2, "disagree": 0}, "on_each_pair's_order": {"agree": 1, "disagree": 0}}, "DD-PBE0 against HSE06": {"on_each_member's_sign": {"agree": 2, "disagree": 0}, "on_each_pair's_order": {"agree": 1, "disagree": 0}, "mean_difference": -0.15, "mean_absolute_difference_as_percent_of_the_mean_size": 0.6, "mean_absolute_difference_in_changes_between_members_as_percent_of_their_mean_size": 0.5}, "r²SCAN against HSE06": {"on_each_member's_sign": {"agree": 2, "disagree": 0}, "on_each_pair's_order": {"agree": 1, "disagree": 0}, "mean_difference": 4.65, "mean_absolute_difference_as_percent_of_the_mean_size": 19.7, "mean_absolute_difference_in_changes_between_members_as_percent_of_their_mean_size": 27.8}, "PBEsol against HSE06": {"on_each_member's_sign": {"agree": 2, "disagree": 0}, "on_each_pair's_order": {"agree": 1, "disagree": 0}, "mean_difference": -3.25, "mean_absolute_difference_as_percent_of_the_mean_size": 13.8, "mean_absolute_difference_in_changes_between_members_as_percent_of_their_mean_size": 19.0}}}]}